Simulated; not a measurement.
{"formula": "Y6Au2Al", "space_group": "Immm", "property": "orbital make-up of the electronic states", "method": {"name": "r²SCAN, with Löwdin's projections of the states", "program": "our DFT code", "known_error": "In our tests on 61 crystals, our DFT code and VASP agreed within 0.05 eV on a centre and 1 point on a share nine times in ten, but another choice of orbitals often changes a share by 10 to 60% of itself, and typically moves a centre by 0.1 eV, or by 0.3 for an early metal's d and 0.7 for a metal's p."}, "notes": ["Our DFT code projects the states on free atoms' orbitals, made orthogonal by Löwdin's method, and our own script averages over energy, so counts and shares are approximate.", "A shell's centre is the mean energy of the middle 80% of its filled states, over all its element's atoms, and its marks are the means around their 10% and 90% points. Its count includes its share of the bonds, so a formally empty shell has one too.", "Energies are from the Fermi level, and states are counted down to −12 eV, or −17 for Y 4d and Al 3p. A shell may have gaps between its marks, so its centre is a mean and needn't be a level. Weight in a distant band can pull a mark far out, and the centre too.", "Densities of states are of both spins, and are converged to about 5%, except beside narrow peaks and in dips. Those at the Fermi level are averaged over about 0.1 eV, so beside a steep edge they take in its tail.", "The rest of the states lies in shells that aren't named, such as most elements' outer s, or in no orbital, as between the atoms. Most metals' empty p shells aren't projected on, so their neighbours' counts and shares take in part of that weight.", "The d shell of Y is wide enough to take in part of the neighbours' states, so its weight in the filled states and at the Fermi level can be too high.", "These states are calculated without spin–orbit coupling, which would split Au 5d."], "values": {"filled_shells": {"Y 4d": {"electrons_per_atom": 2.0, "centre_eV": -1.53, "lower_mark_eV": -5.1, "upper_mark_eV": -0.2}, "Au 5d": {"electrons_per_atom": 9.5, "centre_eV": -5.37, "lower_mark_eV": -6.0, "upper_mark_eV": -4.7}, "Al 3p": {"electrons_per_atom": 2.6, "centre_eV": -1.72, "lower_mark_eV": -3.4, "upper_mark_eV": -0.6}}, "states_at_the_fermi_level_per_eV_per_atom": 0.95, "mean_states_per_eV_per_atom_in_ranges_from_the_fermi_level": {"−1.5 to 0 eV": 0.82, "−0.3 to 0 eV": 0.89, "0 to 0.3 eV": 0.95, "0 to 1.5 eV": 1.1}, "shares_at_the_fermi_level_percent": {"Y 4d": 74, "Al 3p": 5, "Au 5d": 2, "the rest": 19}, "states_at_the_fermi_level_per_eV_per_atom_of_its_element": {"Y 4d": 1.06, "Au 5d": 0.099, "Al 3p": 0.4}}, "structure": {"cell": {"a": 9.602, "b": 9.743, "c": 10.536}, "sites": [["Y", "8l", 0, 0.3053, 0.2371], ["Y", "8m", 0.2042, 0, 0.1709], ["Y", "8n", 0.2846, 0.3188, 0], ["Au", "4g", 0, 0.1596, 0], ["Au", "4i", 0, 0, 0.3658], ["Al", "2b", 0, 0.5, 0.5], ["Al", "2d", 0.5, 0, 0.5]], "relaxed_in": "r²SCAN", "starting_structure": "a guess, made by putting other elements into a known structure and scaling its cell"}, "ground_state": {"method": "r²SCAN", "program": "our DFT code", "energy_above_hull_meV_per_atom": 61, "magnetic_order": "none"}, "notes_on_the_results": {"notes": ["Within 1.5 eV of the Fermi level the density of states, per eV and atom and averaged over about 0.1 eV, is highest (1.43) at +0.75 eV. Within 1.5 eV of the Fermi level it is lowest (0.50) at the lower end of that range."]}, "run_times": {"this_property": ["Our DFT code, r²SCAN single point with density of states (18 atoms, 5×5×5 k-mesh, 10×10×10 k-mesh for the density of states): 2.4 min on 16 vCPUs (Intel Xeon)."]}}